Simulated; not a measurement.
{"series": "Paramagnetic pairs with Al on a site of Ga in wurtzite GaN, at the charge 0", "what_changes": "its partner (a small v is a vacancy)", "about": "These values are gathered from the members' own records, and the series may have further members that aren't given here. A pair of members is compared in the methods that have both. The methods disagree on it if two put it in opposite orders, each by more than any stated margin, and it's otherwise too close to tell if one is within that margin. Signs are counted likewise. A percentage is null where the mean size is within the margin. Agreement between methods doesn't show that they're right.", "quantities": [{"quantity": "the principal hyperfine coupling of ⁶⁹Ga, for the shell and along the axis where it's largest in HSE06, in MHz", "methods_and_checks": ["These are calculated by DFT in VASP, in HSE06, a dielectric-dependent PBE0, r²SCAN and PBEsol, all at HSE06's static structure, with no spin–orbit coupling. Even in the hybrids, a small isotropic part can be off by tens of per cent or more for that reason, as each record's tests on radicals show. Each cell has one k-point. For the same spin density a coupling goes as 1/S. Against measured couplings, HSE06's median error in size was 7% for nuclei other than transition-metal guests' own, which passed our check, and 39% for those, which missed it: d³ and d⁵ ions were too small, and the d⁷ and d⁸ ions of Co, Ni and Cu too large."], "members": [{"member": "Be_Ga, S = 1/2", "HSE06": -96.0, "DD-PBE0": -92.6, "r²SCAN": -97.1, "PBEsol": -74.7}, {"member": "Ca_Ga, S = 1/2", "HSE06": -99.7, "DD-PBE0": -95.7, "r²SCAN": -95.3, "PBEsol": -59.8}, {"member": "Cd_Ga, S = 1/2", "HSE06": -95.3, "DD-PBE0": -87.3, "r²SCAN": -79.5, "PBEsol": -49.6}, {"member": "F_i, S = 1/2", "note": "never the lowest charge", "HSE06": -108.0, "DD-PBE0": -102.0, "r²SCAN": -110.0, "PBEsol": -88.7}, {"member": "Fe_Ga, S = 5/2", "HSE06": 8.3, "DD-PBE0": 9.14, "r²SCAN": 9.51, "PBEsol": 12.6}, {"member": "Li_Ga, S = 1", "HSE06": -53.7, "DD-PBE0": -51.6, "r²SCAN": -53.1, "PBEsol": -38.3}, {"member": "Mg_Ga, S = 1/2", "note": "its spin is spread widely; perhaps not the lowest state", "HSE06": -37.0}, {"member": "Mn_Ga, S = 2", "HSE06": 18.8, "DD-PBE0": 19.7, "r²SCAN": 22.9, "PBEsol": 24.1}, {"member": "N_i, S = 1/2", "HSE06": 210.0, "DD-PBE0": 216.0, "r²SCAN": 225.0, "PBEsol": 239.0}, {"member": "Zn_Ga, S = 1/2", "HSE06": -91.6, "DD-PBE0": -84.0, "r²SCAN": -76.1, "PBEsol": -48.2}, {"member": "v_Ga, S = 3/2", "note": "another state is close", "HSE06": -32.4, "DD-PBE0": -31.2, "r²SCAN": -33.6, "PBEsol": -28.5}]}, {"quantity": "the principal hyperfine coupling of ¹⁴N, for the shell and along the axis where it's largest in HSE06, in MHz", "methods_and_checks": ["These are calculated by DFT in VASP, in HSE06, a dielectric-dependent PBE0, r²SCAN and PBEsol, all at HSE06's static structure, with no spin–orbit coupling. Even in the hybrids, a small isotropic part can be off by tens of per cent or more for that reason, as each record's tests on radicals show. Each cell has one k-point. For the same spin density a coupling goes as 1/S. Against measured couplings, HSE06's median error in size was 7% for nuclei other than transition-metal guests' own, which passed our check, and 39% for those, which missed it: d³ and d⁵ ions were too small, and the d⁷ and d⁸ ions of Co, Ni and Cu too large."], "members": [{"member": "Be_Ga, S = 1/2", "HSE06": 101.0, "DD-PBE0": 96.2, "r²SCAN": 118.0, "PBEsol": 66.4}, {"member": "Ca_Ga, S = 1/2", "HSE06": 100.0, "DD-PBE0": 92.9, "r²SCAN": 103.0}, {"member": "Cd_Ga, S = 1/2", "HSE06": 76.7, "DD-PBE0": 67.3, "r²SCAN": 64.0, "PBEsol": 34.0}, {"member": "F_i, S = 1/2", "note": "never the lowest charge", "HSE06": 111.0, "DD-PBE0": 107.0, "r²SCAN": 137.0, "PBEsol": 93.7}, {"member": "Fe_Ga, S = 5/2", "HSE06": 7.04, "DD-PBE0": 6.97, "r²SCAN": 8.44, "PBEsol": 6.44}, {"member": "Li_Ga, S = 1", "HSE06": 48.7, "DD-PBE0": 45.3, "r²SCAN": 53.4, "PBEsol": 28.8}, {"member": "Mg_Ga, S = 1/2", "note": "its spin is spread widely; perhaps not the lowest state", "HSE06": 7.95}, {"member": "Mn_Ga, S = 2", "HSE06": 3.98, "DD-PBE0": 4.0, "r²SCAN": 5.09, "PBEsol": 3.58}, {"member": "N_i, S = 1/2", "HSE06": 83.0, "DD-PBE0": 78.7, "r²SCAN": 98.4, "PBEsol": 65.6}, {"member": "Zn_Ga, S = 1/2", "HSE06": 78.9, "DD-PBE0": 68.9, "r²SCAN": 64.9, "PBEsol": 36.1}, {"member": "v_Ga, S = 3/2", "note": "another state is close"}]}]}